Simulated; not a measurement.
{"material": "Pnma SrSnO₃(010) on Fm-3m Rb₂Te(110)", "family": "junctions of semiconductors and insulators", "design": {"substrate": "Rb2Te", "film": "SrSnO3", "fit": 1}, "method": "One abrupt interface between two stoichiometric slabs in vacuum, at 0 K, with the film strained to the substrate. Indices are on the axes of each space group's standard setting. Each crystal was relaxed beforehand in r²SCAN+rVV10 in VASP. The learned potential PET-MAD ranked its faces and endings, and with D3 chose the arrangement, and but for magnetic metals and some other magnets set the film's thinning and inner displacements and each slab's far face, which DFT holds as they are. r²SCAN+rVV10 in our DFT code (PAW, 480 eV, dipole correction) relaxed up to 6 Å on each side of the interface, and the same atoms of each slab alone, for up to three pairs of endings. The values are those of the pair with the highest work of separation less the cost of its two cuts, which is the potential's less what the bare slabs gain in DFT. Band edges are those of the unstrained bulk crystals in HSE06, plus any spin–orbit shift from r²SCAN in VASP, lined up by the atoms' potentials in each slab's middle, and followed to the interface along any field there.", "check_against_measurements": {"summary": "The valence offsets were compared with published measurements on 103 pairs, whatever face was measured, and the conduction offsets on 40, many of them derived from measured gaps. They were 0.91 and 0.93 eV off (root mean square). Half of the valence offsets were within 0.38 eV, but 19 missed by over 1 eV, and the worst by 3.9 eV. Sorted afterwards, those with a face that is said to be made neutral by a partly filled plane, or with a warning of a field, did no better than predicting no change, and those with a gap of over 6 eV were about 1.2 eV off. The work and the dipole are unchecked. About a fifth of the library was added after this comparison: most of its magnets, ordered alloys and semimetals, every crystal of over 24 atoms, and those with Pr, Nd or a noble gas.", "properties": {"valence offset": {"bar": "missed, with a mean error in a change of 0.92 eV, against a bar of 0.35 and 1.76 for predicting no change", "least_change_taken_as_resolved": "0.95 eV"}, "conduction offset": {"bar": "missed, with a mean error in a change of 0.70 eV, against a bar of 0.35 and 1.42 for predicting no change", "least_change_taken_as_resolved": "0.95 eV"}}}, "known_limit": "Our DFT code often warns that a k-mesh, which is shifted off Γ, lacks the crystal's symmetry. For 107 bulk crystals with that warning, the HSE06 gaps were within 0.1 eV of VASP's. Its effect on the slabs is untested.", "warnings": ["Nothing tests how far the two crystals would react in time, or whether this interface could be grown. Other faces, endings or oxygen contents can give very different values."], "caution": "Some of these results are doubtful; see the notes after them.", "substrate": {"formula": "Rb2Te", "space_group": "Fm-3m", "lattice_lengths_A": [8.488, 8.488, 8.488], "face": "(110)", "cells_in_the_ending": 1, "outer_planes_before_relaxing": "Rb₂Te, Rb₂Te at 3.0 Å", "on_the_relaxed_bare_face": "each element's outermost atom lies at a depth of 0.0 Å for Rb and 0.1 Å for Te", "hse06_gap_eV": 2.52, "r2scan_rvv10_gap_without_spin_orbit_coupling_eV": 2.21, "spin_orbit_coupling_included": true, "bare_ionisation_energy_eV": 4.2, "bare_electron_affinity_eV": 1.68}, "film": {"formula": "SrSnO3", "space_group": "Pnma", "lattice_lengths_A": [5.719, 8.081, 5.718], "face": "(010)", "cells_in_the_ending": 1, "outer_planes_before_relaxing": "Sn₂O₂, O₂ at 0.6 Å, Sr₂O₂ at 2.3 Å", "on_the_relaxed_bare_face": "each element's outermost atom lies at a depth of 0.0 Å for O, 0.2 Å for Sn and 2.1 Å for Sr", "note": "The lattice lengths are the unstrained crystal's, and the bare levels the strained film's.", "hse06_gap_eV": 3.57, "r2scan_rvv10_gap_without_spin_orbit_coupling_eV": 2.65, "spin_orbit_coupling_included": true, "bare_ionisation_energy_eV": 7.2, "bare_electron_affinity_eV": 3.63}, "fit": "3 cells of SrSnO₃(010) on 2 of Rb₂Te(110), with [100] along [1-10], in 101.9 Å² and 186 atoms; the film is strained by +5.0% and −1.0% in the plane and −0.9% along its normal", "values": {"valence_offset_eV": -1.83, "conduction_offset_eV": -0.78, "work_of_separation_J_per_m2": 0.73, "shortest_distance_across_A": 2.71, "interface_dipole_eV": 1.17, "alignment": "staggered (type II), with the lower conduction edge in SrSnO₃ and the higher valence edge in Rb₂Te"}, "standard_errors": {}, "definitions": {"valence_offset_eV": "The film's valence edge less the substrate's.", "conduction_offset_eV": "The film's conduction edge less the substrate's.", "work_of_separation_J_per_m2": "The energy to part the interface into two relaxed slabs, with the film still strained.", "shortest_distance_across_A": "The shortest distance between an atom of the substrate and one of the film.", "interface_dipole_eV": "How far joining raises the film's levels against the substrate's, from where a common vacuum level puts them."}, "search": ["the learned potential PET-MAD, with D3's dispersion, relaxed 32 placings of 2 pairs of endings, and has a work of separation of 0.75 J/m² for this one", "Rb₂Te ends, before relaxing and in one cell of its face, in Rb₂Te, Rb₂Te at 3.0 Å", "SrSnO₃ ends, before relaxing and in one cell of its face, in Sn₂O₂, O₂ at 0.6 Å, Sr₂O₂ at 2.3 Å"], "other_endings": ["in the same DFT with SrSnO₃ ending in Sr₂O₂, Sn₂O₂ at 1.9 Å, O₂ at 2.3 Å, which ranks 0.41 J/m² behind: valence offset −1.50 eV, conduction offset −0.45 eV, dipole −0.28 eV and work of separation 0.31 J/m², with a bare ionisation energy of 5.42 eV for SrSnO₃ and O–Rb nearest across (its joined cell's furthest atom, of Sr, moved 0.34 Å; less sure, for states deep in a bare slab's gap)"], "bonding": "shortest distance across 2.71 Å (O–Rb, the film's atom first); contacts within 1.17 times their covalent radii and 0.7 Å of both atoms' shortest: O–Rb 11.8 per nm² at 2.71–3.31 Å, Sn–Te 2.0 per nm² at 2.93 Å, Sn–Rb 1.0 per nm² at 3.42 Å", "structure": {"cell_A": [[6.002, 0.0, 0.0], [0.0, 16.977, 0.0], [0.0, 0.0, 50.4]], "symbols": "Rb Rb Te Rb Rb Te Rb Rb Te Rb Rb Te Rb Rb Te Rb Rb Te Rb Rb Te Rb Rb Te Rb Rb Te Rb Rb Te Rb Rb Te Rb Rb Te Sr Sr O O O O Sn Sn O O Sr Sr O O O O Sn Sn O O Sr Sr O O O O Sn Sn O O Sr Sr O O O O Sn Sn O O Sr Sr O O O O Sn Sn O O Sr Sr O O O O Sn Sn O O Sr Sr O O O O Sn Sn O O Sr Sr O O O O Sn Sn O O Sr Sr O O O O Sn Sn O O Sr Sr O O O O Sn Sn O O Sr Sr O O O O Sn Sn O O Sr Sr O O O O Sn Sn O O Sr Sr O O O O Sn Sn O O Sr Sr O O O O Sn Sn O O Sr Sr O O O O Sn Sn O O", "substrate_atoms": 36, "positions_from_the_learned_potential_A": [[6.0, 6.22, 7.4], [6.0, 2.26, 7.4], [2.99, 4.24, 7.52], [3.0, 2.11, 10.42], [3.0, 6.38, 10.41], [5.99, 16.98, 10.29], [0.0, 6.37, 13.37], [0.0, 2.12, 13.37], [3.0, 4.24, 13.37], [3.0, 2.12, 16.37], [3.0, 6.37, 16.37], [0.0, 0.0, 16.37], [0.11, 6.28, 19.26], [0.15, 2.09, 19.42], [3.14, 4.22, 19.29], [4.19, 3.06, 22.79], [2.94, 6.58, 22.08], [5.86, 0.03, 22.39], [6.0, 14.71, 7.4], [6.0, 10.75, 7.4], [2.99, 12.73, 7.52], [3.0, 10.6, 10.42], [3.0, 14.87, 10.41], [5.99, 8.49, 10.29], [0.0, 14.85, 13.37], [0.0, 10.61, 13.37], [3.0, 12.73, 13.37], [3.0, 10.61, 16.37], [3.0, 14.85, 16.37], [0.0, 8.49, 16.37], [5.95, 14.85, 19.37], [5.84, 10.61, 19.37], [2.88, 12.73, 19.35], [1.44, 11.5, 22.79], [3.77, 14.37, 22.63], [0.11, 8.41, 22.22], [4.02, 14.29, 42.81], [1.02, 0.27, 42.81], [1.47, 14.03, 43.0], [4.47, 11.84, 43.0], [5.58, 15.52, 41.26], [2.58, 16.01, 41.26], [1.31, 14.36, 41.02], [4.31, 11.51, 41.02], [3.06, 13.18, 40.71], [0.06, 12.69, 40.71], [4.58, 14.3, 38.98], [1.58, 11.58, 38.98], [1.2, 14.75, 39.01], [4.2, 16.78, 39.01], [0.03, 12.74, 37.3], [3.03, 13.13, 37.31], [4.33, 11.52, 37.01], [1.33, 14.35, 37.01], [2.64, 15.96, 36.73], [5.64, 15.57, 36.72], [4.11, 14.41, 35.01], [1.11, 0.15, 35.01], [1.46, 13.96, 35.01], [4.44, 11.91, 35.01], [5.64, 15.57, 33.3], [2.64, 15.96, 33.3], [1.33, 14.35, 33.01], [4.33, 11.52, 33.01], [3.03, 13.13, 32.72], [0.03, 12.74, 32.73], [4.56, 14.3, 31.01], [1.55, 11.57, 31.01], [1.21, 14.75, 31.01], [4.23, 16.79, 31.01], [0.04, 12.73, 29.32], [3.03, 13.14, 29.31], [4.35, 11.53, 29.02], [1.32, 14.35, 29.02], [2.6, 15.94, 28.76], [5.6, 15.54, 28.75], [4.08, 14.47, 27.04], [1.38, 0.27, 26.93], [1.45, 13.88, 27.03], [4.43, 11.99, 27.02], [5.78, 15.7, 25.56], [2.77, 15.73, 25.12], [1.21, 14.34, 25.11], [4.3, 11.58, 25.09], [2.75, 12.94, 24.69], [5.74, 12.98, 24.45], [4.02, 2.97, 42.81], [1.02, 5.92, 42.81], [1.47, 2.71, 43.0], [4.47, 0.53, 43.0], [5.58, 4.2, 41.26], [2.58, 4.7, 41.26], [1.31, 3.04, 41.02], [4.31, 0.19, 41.02], [3.06, 1.86, 40.71], [0.06, 1.38, 40.71], [4.58, 2.98, 38.98], [1.58, 0.26, 38.98], [1.2, 3.43, 39.01], [4.2, 5.47, 39.01], [0.03, 1.42, 37.3], [3.03, 1.81, 37.31], [4.33, 0.2, 37.01], [1.33, 3.03, 37.01], [2.64, 4.65, 36.73], [5.64, 4.25, 36.72], [4.11, 3.09, 35.01], [1.11, 5.81, 35.01], [1.46, 2.64, 35.01], [4.44, 0.6, 35.01], [5.64, 4.25, 33.3], [2.64, 4.64, 33.3], [1.33, 3.03, 33.01], [4.33, 0.21, 33.01], [3.03, 1.81, 32.72], [0.03, 1.42, 32.73], [4.56, 2.98, 31.01], [1.55, 0.26, 31.01], [1.21, 3.43, 31.01], [4.23, 5.47, 31.01], [0.05, 1.43, 29.12], [3.03, 1.81, 29.29], [4.34, 0.18, 29.0], [1.36, 3.07, 29.02], [2.57, 4.7, 28.95], [5.62, 4.24, 28.69], [4.26, 2.99, 26.94], [1.34, 5.87, 27.02], [1.67, 2.97, 27.01], [4.07, 0.45, 26.98], [5.73, 4.4, 25.02], [2.77, 4.51, 24.72], [1.34, 3.02, 25.04], [4.37, 0.19, 24.96], [2.9, 1.69, 24.77], [5.86, 1.68, 25.32], [4.02, 8.63, 42.81], [1.02, 11.58, 42.81], [1.47, 8.37, 43.0], [4.47, 6.18, 43.0], [5.58, 9.86, 41.26], [2.58, 10.35, 41.26], [1.31, 8.7, 41.02], [4.31, 5.85, 41.02], [3.06, 7.52, 40.71], [0.06, 7.04, 40.71], [4.58, 8.64, 38.98], [1.58, 5.92, 38.98], [1.2, 9.09, 39.01], [4.2, 11.13, 39.01], [0.03, 7.08, 37.3], [3.03, 7.47, 37.31], [4.33, 5.86, 37.01], [1.33, 8.69, 37.01], [2.64, 10.3, 36.73], [5.64, 9.91, 36.72], [4.11, 8.75, 35.01], [1.11, 11.47, 35.01], [1.46, 8.3, 35.01], [4.44, 6.26, 35.01], [5.64, 9.91, 33.3], [2.64, 10.3, 33.3], [1.33, 8.69, 33.01], [4.33, 5.86, 33.01], [3.03, 7.47, 32.72], [0.03, 7.08, 32.73], [4.56, 8.64, 31.01], [1.55, 5.91, 31.01], [1.21, 9.09, 31.01], [4.23, 11.13, 31.01], [0.03, 7.08, 29.14], [3.04, 7.49, 29.29], [4.32, 5.83, 29.03], [1.36, 8.71, 29.0], [2.67, 10.33, 28.76], [5.66, 9.92, 28.68], [4.19, 8.69, 26.92], [1.23, 11.4, 27.02], [1.61, 8.48, 26.98], [3.95, 5.95, 27.04], [5.81, 10.16, 25.32], [2.78, 10.19, 25.12], [1.25, 8.63, 24.95], [4.31, 5.91, 25.11], [2.88, 7.32, 24.74], [5.8, 7.23, 25.44]], "relaxed_positions_A": [[6.0, 6.22, 7.4], [6.0, 2.26, 7.4], [2.99, 4.24, 7.52], [3.0, 2.11, 10.42], [3.0, 6.38, 10.41], [5.99, 16.98, 10.29], [0.0, 6.37, 13.37], [0.0, 2.12, 13.37], [3.0, 4.24, 13.37], [3.0, 2.12, 16.37], [3.0, 6.37, 16.37], [0.0, 0.0, 16.37], [0.11, 6.28, 19.25], [0.15, 2.07, 19.41], [3.13, 4.23, 19.34], [4.24, 3.09, 22.79], [2.93, 6.62, 22.07], [5.75, -0.0, 22.36], [6.0, 14.71, 7.4], [6.0, 10.75, 7.4], [2.99, 12.73, 7.52], [3.0, 10.6, 10.42], [3.0, 14.87, 10.41], [5.99, 8.49, 10.29], [0.0, 14.85, 13.37], [0.0, 10.61, 13.37], [3.0, 12.73, 13.37], [3.0, 10.61, 16.37], [3.0, 14.85, 16.37], [0.0, 8.49, 16.37], [5.95, 14.85, 19.36], [5.87, 10.6, 19.34], [2.9, 12.71, 19.39], [1.42, 11.51, 22.78], [3.72, 14.35, 22.61], [0.09, 8.41, 22.25], [4.02, 14.29, 42.8], [1.02, 0.27, 42.8], [1.47, 14.03, 43.0], [4.47, 11.85, 43.0], [5.58, 15.52, 41.25], [2.57, 16.02, 41.26], [1.31, 14.36, 41.01], [4.31, 11.52, 41.01], [3.06, 13.18, 40.7], [0.06, 12.7, 40.7], [4.58, 14.3, 38.97], [1.58, 11.58, 38.97], [1.2, 14.75, 39.01], [4.2, 16.79, 39.01], [0.03, 12.74, 37.29], [3.03, 13.14, 37.3], [4.33, 11.53, 37.01], [1.33, 14.36, 37.01], [2.64, 15.97, 36.72], [5.64, 15.57, 36.71], [4.1, 14.41, 35.0], [1.11, 0.16, 35.0], [1.46, 13.96, 35.0], [4.44, 11.92, 35.01], [5.64, 15.58, 33.29], [2.63, 15.97, 33.29], [1.33, 14.35, 33.0], [4.33, 11.53, 33.0], [3.03, 13.14, 32.71], [0.03, 12.74, 32.72], [4.56, 14.3, 31.0], [1.55, 11.58, 31.0], [1.21, 14.75, 31.0], [4.23, 16.79, 31.0], [0.03, 12.74, 29.32], [3.03, 13.14, 29.31], [4.35, 11.54, 29.02], [1.32, 14.35, 29.02], [2.61, 15.94, 28.75], [5.61, 15.56, 28.75], [4.08, 14.48, 27.03], [1.39, 0.27, 26.92], [1.44, 13.87, 27.04], [4.41, 12.0, 27.03], [5.78, 15.7, 25.57], [2.75, 15.73, 25.13], [1.21, 14.34, 25.12], [4.29, 11.58, 25.09], [2.73, 12.94, 24.7], [5.72, 12.99, 24.48], [4.02, 2.97, 42.8], [1.02, 5.93, 42.8], [1.47, 2.71, 43.0], [4.47, 0.53, 43.0], [5.58, 4.2, 41.25], [2.57, 4.7, 41.26], [1.31, 3.04, 41.01], [4.31, 0.2, 41.01], [3.06, 1.86, 40.7], [0.06, 1.38, 40.7], [4.58, 2.98, 38.97], [1.58, 0.26, 38.97], [1.2, 3.43, 39.01], [4.2, 5.47, 39.01], [0.03, 1.43, 37.29], [3.03, 1.82, 37.3], [4.33, 0.21, 37.01], [1.33, 3.04, 37.01], [2.64, 4.65, 36.72], [5.64, 4.26, 36.71], [4.1, 3.09, 35.0], [1.11, 5.81, 35.0], [1.46, 2.64, 35.0], [4.44, 0.6, 35.01], [5.64, 4.26, 33.29], [2.63, 4.65, 33.29], [1.33, 3.04, 33.0], [4.33, 0.21, 33.0], [3.03, 1.82, 32.71], [0.03, 1.43, 32.72], [4.56, 2.98, 31.0], [1.55, 0.26, 31.0], [1.21, 3.43, 31.0], [4.23, 5.48, 31.0], [0.04, 1.44, 29.12], [3.03, 1.8, 29.29], [4.34, 0.19, 28.98], [1.36, 3.07, 29.02], [2.58, 4.7, 28.95], [5.63, 4.26, 28.68], [4.27, 3.0, 26.92], [1.34, 5.86, 27.01], [1.67, 2.96, 27.02], [4.08, 0.46, 26.97], [5.75, 4.42, 25.07], [2.78, 4.51, 24.76], [1.36, 3.03, 25.05], [4.38, 0.19, 24.94], [2.89, 1.7, 24.77], [5.86, 1.69, 25.31], [4.02, 8.63, 42.8], [1.02, 11.59, 42.8], [1.47, 8.37, 43.0], [4.47, 6.19, 43.0], [5.58, 9.86, 41.25], [2.57, 10.36, 41.26], [1.31, 8.7, 41.01], [4.31, 5.86, 41.01], [3.06, 7.52, 40.7], [0.06, 7.04, 40.7], [4.58, 8.64, 38.97], [1.58, 5.92, 38.97], [1.2, 9.09, 39.01], [4.2, 11.13, 39.01], [0.03, 7.08, 37.29], [3.03, 7.48, 37.3], [4.33, 5.87, 37.01], [1.33, 8.7, 37.01], [2.64, 10.31, 36.72], [5.64, 9.91, 36.71], [4.1, 8.75, 35.0], [1.11, 11.47, 35.0], [1.46, 8.3, 35.0], [4.44, 6.26, 35.01], [5.64, 9.92, 33.29], [2.63, 10.31, 33.29], [1.33, 8.7, 33.0], [4.33, 5.87, 33.0], [3.03, 7.48, 32.71], [0.03, 7.08, 32.72], [4.56, 8.64, 31.0], [1.55, 5.92, 31.0], [1.21, 9.09, 31.0], [4.23, 11.13, 31.0], [0.02, 7.09, 29.13], [3.03, 7.49, 29.29], [4.32, 5.84, 29.02], [1.36, 8.72, 28.99], [2.67, 10.33, 28.76], [5.66, 9.93, 28.68], [4.17, 8.7, 26.91], [1.23, 11.39, 27.0], [1.6, 8.48, 26.97], [3.94, 5.97, 27.05], [5.78, 10.17, 25.32], [2.78, 10.19, 25.13], [1.23, 8.63, 24.94], [4.31, 5.92, 25.12], [2.9, 7.33, 24.74], [5.8, 7.23, 25.47]], "largest_force_eV_per_A": 0.044}, "notes_on_the_results": {"warnings": ["Alone, the slab of SrSnO₃ has states deep in its gap, as a face that isn't fully reconstructed does. Its bare levels, the dipole and the work may therefore be far from a real surface's, and so may the line-up where the crystals hardly bond.", "The joined cell has rearranged, moving an atom of Rb in Rb₂Te by 1.9 Å, and another search could end elsewhere."]}, "run_times": ["structure search with the learned potential PET-MAD and D3 (186 atoms): 459 s on 16 vCPUs (AMD EPYC).", "r²SCAN+rVV10 potentials and edges of a bulk crystal in our DFT code, 2 runs (3 to 20 atoms): 4 to 15 s each on 16 vCPUs (AMD EPYC).", "HSE06 band edges of a bulk crystal in our DFT code (3 atoms): 5 s on 16 vCPUs (AMD EPYC).", "HSE06 band edges of a bulk crystal in our DFT code (20 atoms): 12 s on 60 vCPUs (AMD EPYC).", "r²SCAN+rVV10 relaxation of a slab in our DFT code, 5 runs (36 to 186 atoms): 23 to 1,667 s each on 16 vCPUs (AMD EPYC, Intel Xeon).", "r²SCAN+rVV10 single point of a slab in our DFT code, 5 runs (36 to 186 atoms): 16 to 695 s each on 16 vCPUs (AMD EPYC, Intel Xeon)."]}